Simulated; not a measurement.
{"property": "local vibrational modes of a defect", "host": "α-quartz SiO₂", "formula": "SiO2", "defect": "C on a site of O paired with S on a site of O", "symbol": "C_O–S_O", "charge": "0", "space_group_of_the_host": "P3_221", "series": ["Local modes of C on a site of O paired with another defect, in α-quartz SiO₂", "Local modes of C_O–S_O in α-quartz SiO₂, by charge", "Local modes of C_O–S_O(0) across hosts"], "method": "Every value is calculated by DFT, and not measured, in the plane-wave PAW program VASP 6.6.1, and is in the meta-GGA r²SCAN unless it's under another method's name. The cell has 72 sites, on the lattice of r²SCAN in our DFT code, with one mean-value k-point, a cutoff of 500 eV and the PAW files C_GW_new, O_GW_new, S_GW and Si. Each run began with a rough one in PBEsol. The form and spin that it starts from were the lowest at this charge in HSE06, in a search of many sites, shapes and spins in our DFT code, on an earlier build, in which this charge is stable for some Fermi levels. That leaves out states whose carrier spreads into the host's bands. Such a search misses a lower form in about 4% of cases. r²SCAN relaxed that start, and moved the light atom (C#1) by ±0.02 Å along three axes. The other force constants began as the perfect supercell's in r²SCAN, with guessed springs for new bonds. Those that a local mode needs were then calculated, by further moves along it, until at least 95% of it lay along calculated moves. That analysis is by our own code. To compare methods, the screened hybrid HSE06 and the GGAs PBEsol and RPBE were each set to relax the defect in that cell, and to move one light atom there along its stiffest axis. All keep that one lattice. Each method's own would change its values. There is no dispersion term, spin–orbit coupling, temperature or zero-point expansion of the lattice.", "lab_check": "For modes of heavier atoms, r²SCAN passed a check against 45 measured lines in semiconductors, with none in an oxide. It found no mode for one. Its harmonic values of the rest were 2.0% off on average and 9% at worst, and its changes between defects in one host were 8% off, with the right sign in 269 of the 270 that were over 3%. HSE06 was about 2% off, and PBEsol and RPBE 3 to 4% too low. Over both H and heavier atoms, 45 isotope shifts were 4.6% off. Most of the measured lines were read in abstracts, reviews and tables, and no mode in a gap of the host's bands was among them.", "known_error": "In 95 defects in oxides, nitrides and other crystals with wide gaps, a cell of about twice this size changed local modes by 0.5% on average and 2.6% at most, but for one that relaxed otherwise. A 2×2×2 k-mesh changed those of about 120 defects by 0.2% on average and 3% at most. Harder PAW files at 950 eV changed 115 defects' modes by 0.5% on average and 7% at most. Moving every atom changed three defects' by at most 0.2%. A mode near a band's edge can count as local in one cell and not in another, and one can be missed if it's weakly localised, above all in a gap, or if it lies mostly on a displaced neighbour. Under 1,000 cm⁻¹ HSE06's values, which come from its forces, are now and then rough. ", "definitions": "A local mode here lies outside the perfect crystal's phonon bands (over 1% above their top, or in a gap and 2.5% clear of them), and has at least 30% of its kinetic energy on the light atoms and their neighbours. The defect's other atoms may have modes of their own, which are given apart, and only where they were calculated and lie over 2% above the bands. The point group is that of the atoms within about 3 Å of the defect, to 0.05 Å. Modes that it makes degenerate are given as one, at their mean, since the cell's shape and its k-points can split them, and can lower the point group too. Wavenumbers are harmonic unless they're called anharmonic, and are for each element's commonest isotope. Whether a mode shows in infrared absorption or Raman scattering isn't calculated. A light atom's force constants and own wavenumbers are with every other atom held, along its three principal axes, and aren't lines of a spectrum. Its quartiles are those of the wavenumbers among which its kinetic energy along that axis is shared once all atoms move. Inside the host's bands these are rough, since they rest mostly on the perfect crystal's force constants, and are no sharp lines. A small v is a vacancy.", "structure_in_r²SCAN": {"shape": "One C lies between the sites, with 1 S at 1.78 Å and 2 Si at 1.78 to 1.79 Å. One S lies 0.85 Å from a 2-fold site of O, with 1 C at 1.78 Å and 2 Si at 2.16 to 2.24 Å. A 2-fold site of O is empty, 1.02 Å from the C and 2.75 Å from the S. Those two atoms are 1.78 Å apart.", "point_group": "C1", "atoms_Å": {"C#1": "0.000 0.000 0.000", "S#2": "-1.505 -0.118 0.948", "Si#3": "-0.264 1.000 -1.453", "Si#4": "1.223 -1.239 0.399"}, "largest_force_left_eV/Å": 0.007}, "electrons_in_r²SCAN": {"net_spin_μB": 0, "least_gap_within_one_spin_at_the_k_point_eV": 3.06, "energies_of_other_net_spins_above_it_unrelaxed_eV": {"2 μB": 2.43}}, "top_of_the_host's_phonon_bands_in_r²SCAN": "1226 cm⁻¹, from the force constants of a perfect cell of 144 sites. Those lack the long-range field of the longest longitudinal optical waves, which may lie higher, or in a gap. Without that field a gap among the optical bands can also close, and a mode in it then isn't listed.", "local_modes": "In r²SCAN none was found about C#1, whose motion is shared among the host's own modes, or only weakly localised.", "light_atoms_in_r²SCAN": [{"atom": "C#1", "neighbours_Å": {"S#2": 1.783, "Si#3": 1.784, "Si#4": 1.786}, "principal_axes": [{"axis": "-0.45 0.67 -0.59", "force_constant_eV/Å²": 44.4, "own_wavenumber_cm⁻¹": 1003, "quartiles_cm⁻¹": [1020, 1070, 1120]}, {"axis": "-0.77 0.05 0.64", "force_constant_eV/Å²": 25.1, "own_wavenumber_cm⁻¹": 755, "quartiles_cm⁻¹": [670, 860, 860]}, {"axis": "-0.46 -0.74 -0.49", "force_constant_eV/Å²": 5.64, "own_wavenumber_cm⁻¹": 358, "quartiles_cm⁻¹": [250, 360, 400]}]}], "own_wavenumber_of_C#1_along_its_stiffest_axis": {"by_method_cm⁻¹": {"r²SCAN": 1003, "HSE06": 1010, "PBEsol": 979, "RPBE": 985}, "methods'_range_as_%_of_their_mean": 3.1}, "bonds_by_method_Å": {"C#1–S#2": {"r²SCAN": 1.783, "HSE06": 1.772, "PBEsol": 1.766, "RPBE": 1.779}}, "host_crystal": {"primitive_cell_Å": ["4.9192 0.0000 0.0000", "-2.4596 4.2602 0.0000", "0.0000 0.0000 5.4160"], "supercell_matrices": {"72 sites": [[-1, -2, -1], [1, 2, -1], [2, 0, -1]]}}, "run_times": ["r²SCAN relaxation, force constants and local modes, in VASP, in the small cell (72 atoms): 1,849 s on 16 vCPUs (Intel Xeon).", "HSE06 relaxation and displacements, in VASP, in the small cell (72 atoms): 2,772 s on 16 vCPUs (Intel Xeon).", "PBEsol relaxation and displacements, in VASP, in the small cell (72 atoms): 481 s on 16 vCPUs (AMD EPYC).", "RPBE relaxation and displacements, in VASP, in the small cell (72 atoms): 534 s on 16 vCPUs (AMD EPYC).", "r²SCAN single point at another spin, in VASP, in the small cell (72 atoms): 124 s on 16 vCPUs (AMD EPYC)."]}